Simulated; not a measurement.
{"series": "Thermal ALD on Pt(111) with CH3CH2I and then H2", "what_changes": "the metal's precursor", "about": "These values are gathered from the members' own records, and the series may have further members that aren't given here. A pair of members is compared in the methods that have both. The methods disagree on it if two put it in opposite orders, each by more than any stated margin, and it's otherwise too close to tell if one is within that margin. Signs are counted likewise. A percentage is null where the mean size is within the margin. Agreement between methods doesn't show that they're right.", "quantities": [{"quantity": "the lowest temperature at which the film grows, limited or not, in K", "methods_and_checks": ["Our own mean-field simulations of thermal ALD on one face of the film, every 25 °C from 50 to 650 °C, with rate constants from plane-wave DFT: rev-vdW-DF2's structures and vibrations, and each functional's single points. Doses are 10 Pa of the precursor for 2 s and 100 Pa of each co-reactant for 10 s. optB88-vdW is close kin to rev-vdW-DF2, and RPBE has no dispersion, which can give a molecule a false barrier to landing. The model has only the film's own surface and buries free carbon only where a quantity says so, so it can miss the decomposition that ends a real window. It assumes that by-products never return, so that an uphill cycle can run, that a dose of Si or B limits itself, and that just one layer of a compound film can react in a cycle, and mixes freely. It also assumes that H and a co-reactant's own species don't crowd the precursor's, though in DFT's layers they do. Many windows rest on that, so a note gives rev-vdW-DF2's value with shared crowding where it differs. Each cycle has its own list of steps, whose choice can change a carbon-bearing precursor's growth hundreds of times, and decide whether there is any. A full layer can jam, since a step's products need their whole size in it, which can give a false lack of growth. Growth can be very sensitive to those sizes: making one residue 7% smaller cut one cycle's a hundredfold, and giving fragments that differ only in H their own sizes, in place of one, moved some onsets by over 200 K, in several functionals alike. Growth counts as the film's where it's near its composition, the precursor doesn't go on depositing with its residues, and no one foreign solid stays favoured, with over one atom a nm² of its foreign elements on the face, through all the doses (in unlimited growth, the precursor's) of the last cycle, or of most of the last ones where they swing. One usually is after some dose, so a real film may be impure. Growth doesn't count as self-limited where a longer dose of the precursor, or of a co-reactant with Al or Zn, was found to raise the deposit steeply, to several layers. All four functionals put every checked deposition from a halide, a carbonyl or RuO4 too far uphill, by about half of its enthalpy's mean size, so a lack of growth, or etching, may be false even where they agree. This model missed our pass mark against published processes (70% of each outcome right, and temperatures within 50 K, better than guessing their median and 75% in order). So did an earlier version, whose cases guided its changes. It ran at its own doses, on flat faces, and is fitted to no case, but wasn't built blind to any. Growth counted, self-limited or not, at any temperature that the paper tried, unless one foreign solid stayed favoured. The figures are rev-vdW-DF2's. Its new cases are too few for a pass. Of 6 processes that grew the metal, it grew it in 3, but all of those are just old cases with one more dose. In 6 that grew an oxide or a nitride, it grew no metal, but nothing else either. For 7 precursors, its temperatures of decomposition were a mean 219 K from the published ones (42% of the absolute temperature; +162 K with its sign), or 120 K (23%; +40 K) if their carbon can become graphite, against 85 K for guessing their median. Many of the published ones are only upper bounds, and one is disputed. On the old cases, which are no test of the changes, it grew the metal in 19 of the 24 that did (RPBE in 4, and rev-vdW-DF2 in 2 if every adsorbate crowds every other), and wrongly in 3 of the 11 that didn't. It was off by 78 K (16%; +58 K) in 18 lowest reported temperatures of growth, against 47 K for guessing, and by 267 K (50%; +255 K) in 8 of decomposition, or 126 K (24%; +37 K) with graphite, against 86 K. Temperatures outside 50 to 650 °C count as those ends, and without graphite 9 of the 15 precursors didn't decompose below 650 °C. Most of the processes that grew the metal burn the ligands of Ru, Rh or Ir, and none confirms the model's growth from a chloride, or of a silicide or an aluminide. The model also missed our pass mark on published processes for Co, Cu, Ni, Pt, W and four nitrides, with no silicide or aluminide among them. They were listed beforehand, but the model was then changed after runs on closely related cycles, and a few weren't calculated. In rev-vdW-DF2 it grew the metal in 13 of 15 that did (7 if every adsorbate crowds every other, and 4 in RPBE), though two of those were only a Cu precursor's own decomposition. The count stayed at 13 until more of nitrogen's steps were added, which made it 14, but that came after these results had been seen, so the gain is no test. It grew the metal in just 2 of 12 more that had been set aside as poorer tests. It grew a conducting nitride in 2 of 10 that did, and only from 450 °C. Of 28 that gave an oxide, another nitride or nothing, it wrongly grew the conductor in 11 (4 with that crowding), and nothing in 14. With O₂ or O₃ as the only co-reactant, all 12 processes of Co, Cu, Ni and W really gave oxides, but it gave the metal in 7. It was off by a mean 122 K (23% of the absolute temperature; +89 K with its sign) in 11 lowest reported temperatures of growth, most of all on the nitrides, against 79 K for guessing their median. In 11 temperatures of decomposition, many only bounds and none on Cu or Ni, it was off by 264 K (51%; +264 K), or 135 K (26%; +84 K) with graphite, against 66 K. Those figures count as 650 °C the 2 that didn't grow below that, and the 7 that didn't decompose (1 with graphite)."], "members": [{"member": "Pt(CH2CHCH2)2", "note": "Perhaps lower in r²SCAN+rVV10 and RPBE. The cycles already deposit from 323 K in rev-vdW-DF2 (solid C) and 323 K in optB88-vdW (solid C), and only the favouring of that solid keeps this from counting. How much of it would form wasn't calculated. At 300 °C rev-vdW-DF2 favours solid C after Pt(CH2CHCH2)2, by 1.39 eV an atom; and C after CH3CH2I, by 0.98 eV an atom. The model keeps such atoms on top, for another dose to remove, so a real film may be less pure, or that solid. As the precursor lands, a ligand already lets go of much of its hold on the metal, so its binding includes that, and its first barriers aren't those of the whole molecule. Whether a search finds such a form is partly chance, and can make similar precursors' binding differ by over 2 eV. The precursor's carbon has no sink in the model's main runs, so any that stays shuts the face, and limits the growth by assumption. A lack of deposition by the precursor alone, or a window's upper end, is therefore no sign that it's stable. In the other limit, if its carbon can also become graphite with no barrier, which may be too easy, the precursor alone first goes on depositing at 50 °C in rev-vdW-DF2. Only bare C atoms and chains become graphite, so any other fragments can jam the face, and delay that by over 100 K. Growth counts as self-limited at 250 to 325 °C in rev-vdW-DF2; 300 to 400 °C in r²SCAN+rVV10; 275 °C in optB88-vdW; 650 °C in RPBE, though it's unlimited at a lower temperature. Only thresholds tell the two apart, so it may still rise in step with the dose.", "rev-vdW-DF2": 548.0, "r²SCAN+rVV10": 323.0, "optB88-vdW": 548.0, "RPBE": 323.0}, {"member": "Pt(CH3)2(CO)2", "note": "None up to 923 K in rev-vdW-DF2, optB88-vdW and RPBE. Perhaps lower in r²SCAN+rVV10. The cycles already deposit from 323 K in rev-vdW-DF2 (solid C), 323 K in optB88-vdW (solid C) and 323 K in RPBE (solid C), and only the favouring of that solid keeps this from counting. How much of it would form wasn't calculated. The precursor's carbon has no sink in the model's main runs, so any that stays shuts the face, and limits the growth by assumption. A lack of deposition by the precursor alone, or a window's upper end, is therefore no sign that it's stable. In the other limit, if its carbon can also become graphite with no barrier, which may be too easy, the precursor alone first goes on depositing at 125 °C in rev-vdW-DF2. Only bare C atoms and chains become graphite, so any other fragments can jam the face, and delay that by over 100 K. Growth counts as self-limited at 125 °C in optB88-vdW, but may not be saturated, since at up to 100 K less the deposit rises steeply with a longer dose.", "r²SCAN+rVV10": 323.0}, {"member": "Pt(CH3)2(cod)", "note": "None up to 923 K in RPBE. With shared crowding, 773 K. The cycles already deposit from 573 K in rev-vdW-DF2 (solid C) and 598 K in optB88-vdW (solid C), and only the favouring of that solid keeps this from counting. How much of it would form wasn't calculated. As the precursor lands, a ligand already lets go of much of its hold on the metal, so its binding includes that, and its first barriers aren't those of the whole molecule. Whether a search finds such a form is partly chance, and can make similar precursors' binding differ by over 2 eV. The precursor's carbon has no sink in the model's main runs, so any that stays shuts the face, and limits the growth by assumption. A lack of deposition by the precursor alone, or a window's upper end, is therefore no sign that it's stable. In the other limit, if its carbon can also become graphite with no barrier, which may be too easy, the precursor alone first goes on depositing at 450 °C in rev-vdW-DF2. Only bare C atoms and chains become graphite, so any other fragments can jam the face, and delay that by over 100 K.", "rev-vdW-DF2": 698.0, "r²SCAN+rVV10": 548.0, "optB88-vdW": 773.0}, {"member": "Pt(CH3)3Cp", "note": "None up to 923 K in RPBE. Perhaps lower in rev-vdW-DF2 and optB88-vdW. At 125 °C rev-vdW-DF2 favours solid C after Pt(CH3)3Cp, by 1.02 eV an atom; and C after CH3CH2I, by 1.03 eV an atom. The model keeps such atoms on top, for another dose to remove, so a real film may be less pure, or that solid. As the precursor lands, a ligand already lets go of much of its hold on the metal, so its binding includes that, and its first barriers aren't those of the whole molecule. Whether a search finds such a form is partly chance, and can make similar precursors' binding differ by over 2 eV. The precursor's carbon has no sink in the model's main runs, so any that stays shuts the face, and limits the growth by assumption. A lack of deposition by the precursor alone, or a window's upper end, is therefore no sign that it's stable. In the other limit, if its carbon can also become graphite with no barrier, which may be too easy, the precursor alone first goes on depositing at 425 °C in rev-vdW-DF2. Only bare C atoms and chains become graphite, so any other fragments can jam the face, and delay that by over 100 K. ", "rev-vdW-DF2": 323.0, "r²SCAN+rVV10": 398.0, "optB88-vdW": 323.0}, {"member": "Pt(MeCp)(CH3)3", "note": "None up to 923 K in RPBE. With shared crowding, 773 K. How much of it would form wasn't calculated. The precursor's carbon has no sink in the model's main runs, so any that stays shuts the face, and limits the growth by assumption. A lack of deposition by the precursor alone, or a window's upper end, is therefore no sign that it's stable. In the other limit, if its carbon can also become graphite with no barrier, which may be too easy, the precursor alone first goes on depositing at 425 °C in rev-vdW-DF2. Only bare C atoms and chains become graphite, so any other fragments can jam the face, and delay that by over 100 K. ", "rev-vdW-DF2": 748.0, "optB88-vdW": 398.0}, {"member": "Pt(PF3)4", "note": "None up to 923 K in RPBE. Perhaps lower in r²SCAN+rVV10. With shared crowding, 323 K. The cycles already deposit from 323 K in rev-vdW-DF2 (solid C) and 323 K in optB88-vdW (solid C), and only the favouring of that solid keeps this from counting. How much of it would form wasn't calculated. ", "rev-vdW-DF2": 523.0, "r²SCAN+rVV10": 323.0, "optB88-vdW": 523.0}, {"member": "Pt(acac)2", "note": "None up to 923 K in RPBE. With shared crowding, 423 K. The cycles already deposit from 348 K in rev-vdW-DF2 (solid C), 398 K in r²SCAN+rVV10 (solid C) and 348 K in optB88-vdW (solid C), and only the favouring of that solid keeps this from counting. How much of it would form wasn't calculated. At 300 °C rev-vdW-DF2 favours solid C after Pt(acac)2, by 1.09 eV an atom; and C after CH3CH2I, by 0.98 eV an atom. The model keeps such atoms on top, for another dose to remove, so a real film may be less pure, or that solid. The precursor's carbon has no sink in the model's main runs, so any that stays shuts the face, and limits the growth by assumption. A lack of deposition by the precursor alone, or a window's upper end, is therefore no sign that it's stable. In the other limit, if its carbon can also become graphite with no barrier, which may be too easy, the precursor alone first goes on depositing at 175 °C in rev-vdW-DF2. Only bare C atoms and chains become graphite, so any other fragments can jam the face, and delay that by over 100 K.", "rev-vdW-DF2": 398.0, "r²SCAN+rVV10": 423.0, "optB88-vdW": 423.0}, {"member": "PtF6", "note": "None up to 923 K in RPBE. Perhaps lower in rev-vdW-DF2, r²SCAN+rVV10 and optB88-vdW. At 75 °C rev-vdW-DF2 favours solid C after PtF6, by 1.50 eV an atom; and C after CH3CH2I, by 0.43 eV an atom. The model keeps such atoms on top, for another dose to remove, so a real film may be less pure, or that solid. PtF4 or PtF5 leaves as fast as its vapour pressure in the model allows at 50 to 75 °C in rev-vdW-DF2; 175 to 225 °C in r²SCAN+rVV10; 100 to 150 °C in optB88-vdW. That rate is an upper bound, and the pressure can be several powers of ten off, so any etching, onset or end of growth there is unsure. At 275 °C in rev-vdW-DF2 the cycles don't settle, but swing, and their mean is given. Such swings need the model's uniform layer, and may not be real.", "rev-vdW-DF2": 323.0, "r²SCAN+rVV10": 323.0, "optB88-vdW": 323.0}]}, {"quantity": "the lowest temperature at which the precursor by itself goes on depositing its metal, or a carbide, nitride, oxide or phosphide of it, in K", "methods_and_checks": ["Our own mean-field simulations of thermal ALD on one face of the film, every 25 °C from 50 to 650 °C, with rate constants from plane-wave DFT: rev-vdW-DF2's structures and vibrations, and each functional's single points. Doses are 10 Pa of the precursor for 2 s and 100 Pa of each co-reactant for 10 s. optB88-vdW is close kin to rev-vdW-DF2, and RPBE has no dispersion, which can give a molecule a false barrier to landing. The model has only the film's own surface and buries free carbon only where a quantity says so, so it can miss the decomposition that ends a real window. It assumes that by-products never return, so that an uphill cycle can run, that a dose of Si or B limits itself, and that just one layer of a compound film can react in a cycle, and mixes freely. It also assumes that H and a co-reactant's own species don't crowd the precursor's, though in DFT's layers they do. Many windows rest on that, so a note gives rev-vdW-DF2's value with shared crowding where it differs. Each cycle has its own list of steps, whose choice can change a carbon-bearing precursor's growth hundreds of times, and decide whether there is any. A full layer can jam, since a step's products need their whole size in it, which can give a false lack of growth. Growth can be very sensitive to those sizes: making one residue 7% smaller cut one cycle's a hundredfold, and giving fragments that differ only in H their own sizes, in place of one, moved some onsets by over 200 K, in several functionals alike. Growth counts as the film's where it's near its composition, the precursor doesn't go on depositing with its residues, and no one foreign solid stays favoured, with over one atom a nm² of its foreign elements on the face, through all the doses (in unlimited growth, the precursor's) of the last cycle, or of most of the last ones where they swing. One usually is after some dose, so a real film may be impure. Growth doesn't count as self-limited where a longer dose of the precursor, or of a co-reactant with Al or Zn, was found to raise the deposit steeply, to several layers. All four functionals put every checked deposition from a halide, a carbonyl or RuO4 too far uphill, by about half of its enthalpy's mean size, so a lack of growth, or etching, may be false even where they agree. This model missed our pass mark against published processes (70% of each outcome right, and temperatures within 50 K, better than guessing their median and 75% in order). So did an earlier version, whose cases guided its changes. It ran at its own doses, on flat faces, and is fitted to no case, but wasn't built blind to any. Growth counted, self-limited or not, at any temperature that the paper tried, unless one foreign solid stayed favoured. The figures are rev-vdW-DF2's. Its new cases are too few for a pass. Of 6 processes that grew the metal, it grew it in 3, but all of those are just old cases with one more dose. In 6 that grew an oxide or a nitride, it grew no metal, but nothing else either. For 7 precursors, its temperatures of decomposition were a mean 219 K from the published ones (42% of the absolute temperature; +162 K with its sign), or 120 K (23%; +40 K) if their carbon can become graphite, against 85 K for guessing their median. Many of the published ones are only upper bounds, and one is disputed. On the old cases, which are no test of the changes, it grew the metal in 19 of the 24 that did (RPBE in 4, and rev-vdW-DF2 in 2 if every adsorbate crowds every other), and wrongly in 3 of the 11 that didn't. It was off by 78 K (16%; +58 K) in 18 lowest reported temperatures of growth, against 47 K for guessing, and by 267 K (50%; +255 K) in 8 of decomposition, or 126 K (24%; +37 K) with graphite, against 86 K. Temperatures outside 50 to 650 °C count as those ends, and without graphite 9 of the 15 precursors didn't decompose below 650 °C. Most of the processes that grew the metal burn the ligands of Ru, Rh or Ir, and none confirms the model's growth from a chloride, or of a silicide or an aluminide. The model also missed our pass mark on published processes for Co, Cu, Ni, Pt, W and four nitrides, with no silicide or aluminide among them. They were listed beforehand, but the model was then changed after runs on closely related cycles, and a few weren't calculated. In rev-vdW-DF2 it grew the metal in 13 of 15 that did (7 if every adsorbate crowds every other, and 4 in RPBE), though two of those were only a Cu precursor's own decomposition. The count stayed at 13 until more of nitrogen's steps were added, which made it 14, but that came after these results had been seen, so the gain is no test. It grew the metal in just 2 of 12 more that had been set aside as poorer tests. It grew a conducting nitride in 2 of 10 that did, and only from 450 °C. Of 28 that gave an oxide, another nitride or nothing, it wrongly grew the conductor in 11 (4 with that crowding), and nothing in 14. With O₂ or O₃ as the only co-reactant, all 12 processes of Co, Cu, Ni and W really gave oxides, but it gave the metal in 7. It was off by a mean 122 K (23% of the absolute temperature; +89 K with its sign) in 11 lowest reported temperatures of growth, most of all on the nitrides, against 79 K for guessing their median. In 11 temperatures of decomposition, many only bounds and none on Cu or Ni, it was off by 264 K (51%; +264 K), or 135 K (26%; +84 K) with graphite, against 66 K. Those figures count as 650 °C the 2 that didn't grow below that, and the 7 that didn't decompose (1 with graphite)."], "members": [{"member": "Pt(CH2CHCH2)2", "note": "Perhaps lower in rev-vdW-DF2, r²SCAN+rVV10 and optB88-vdW. As the precursor lands, a ligand already lets go of much of its hold on the metal, so its binding includes that, and its first barriers aren't those of the whole molecule. Whether a search finds such a form is partly chance, and can make similar precursors' binding differ by over 2 eV. The precursor's carbon has no sink in the model's main runs, so any that stays shuts the face, and limits the growth by assumption. A lack of deposition by the precursor alone, or a window's upper end, is therefore no sign that it's stable. In the other limit, if its carbon can also become graphite with no barrier, which may be too easy, the precursor alone first goes on depositing at 50 °C in rev-vdW-DF2. Only bare C atoms and chains become graphite, so any other fragments can jam the face, and delay that by over 100 K.", "rev-vdW-DF2": 323.0, "r²SCAN+rVV10": 323.0, "optB88-vdW": 323.0, "RPBE": 473.0}, {"member": "Pt(CH3)2(CO)2", "note": "With shared crowding, 473 K. The precursor's carbon has no sink in the model's main runs, so any that stays shuts the face, and limits the growth by assumption. A lack of deposition by the precursor alone, or a window's upper end, is therefore no sign that it's stable. In the other limit, if its carbon can also become graphite with no barrier, which may be too easy, the precursor alone first goes on depositing at 125 °C in rev-vdW-DF2. Only bare C atoms and chains become graphite, so any other fragments can jam the face, and delay that by over 100 K.", "rev-vdW-DF2": 398.0, "r²SCAN+rVV10": 398.0, "optB88-vdW": 398.0, "RPBE": 398.0}, {"member": "Pt(CH3)2(cod)", "note": "No temperature can be given in rev-vdW-DF2, r²SCAN+rVV10, optB88-vdW and RPBE. As the precursor lands, a ligand already lets go of much of its hold on the metal, so its binding includes that, and its first barriers aren't those of the whole molecule. Whether a search finds such a form is partly chance, and can make similar precursors' binding differ by over 2 eV. The precursor's carbon has no sink in the model's main runs, so any that stays shuts the face, and limits the growth by assumption. A lack of deposition by the precursor alone, or a window's upper end, is therefore no sign that it's stable. In the other limit, if its carbon can also become graphite with no barrier, which may be too easy, the precursor alone first goes on depositing at 450 °C in rev-vdW-DF2. Only bare C atoms and chains become graphite, so any other fragments can jam the face, and delay that by over 100 K."}, {"member": "Pt(CH3)3Cp", "note": "No temperature can be given in rev-vdW-DF2, r²SCAN+rVV10 and RPBE. As the precursor lands, a ligand already lets go of much of its hold on the metal, so its binding includes that, and its first barriers aren't those of the whole molecule. Whether a search finds such a form is partly chance, and can make similar precursors' binding differ by over 2 eV. The precursor's carbon has no sink in the model's main runs, so any that stays shuts the face, and limits the growth by assumption. A lack of deposition by the precursor alone, or a window's upper end, is therefore no sign that it's stable. In the other limit, if its carbon can also become graphite with no barrier, which may be too easy, the precursor alone first goes on depositing at 425 °C in rev-vdW-DF2. Only bare C atoms and chains become graphite, so any other fragments can jam the face, and delay that by over 100 K.", "optB88-vdW": 923.0}, {"member": "Pt(MeCp)(CH3)3", "note": "No temperature can be given in rev-vdW-DF2, r²SCAN+rVV10 and RPBE. The precursor's carbon has no sink in the model's main runs, so any that stays shuts the face, and limits the growth by assumption. A lack of deposition by the precursor alone, or a window's upper end, is therefore no sign that it's stable. In the other limit, if its carbon can also become graphite with no barrier, which may be too easy, the precursor alone first goes on depositing at 425 °C in rev-vdW-DF2. Only bare C atoms and chains become graphite, so any other fragments can jam the face, and delay that by over 100 K.", "optB88-vdW": 923.0}, {"member": "Pt(PF3)4", "note": "None up to 923 K in RPBE. Perhaps lower in rev-vdW-DF2, r²SCAN+rVV10 and optB88-vdW.", "rev-vdW-DF2": 323.0, "r²SCAN+rVV10": 323.0, "optB88-vdW": 323.0}, {"member": "Pt(acac)2", "note": "No temperature can be given in rev-vdW-DF2 and RPBE. The precursor's carbon has no sink in the model's main runs, so any that stays shuts the face, and limits the growth by assumption. A lack of deposition by the precursor alone, or a window's upper end, is therefore no sign that it's stable. In the other limit, if its carbon can also become graphite with no barrier, which may be too easy, the precursor alone first goes on depositing at 175 °C in rev-vdW-DF2. Only bare C atoms and chains become graphite, so any other fragments can jam the face, and delay that by over 100 K.", "optB88-vdW": 598.0}, {"member": "PtF6", "note": "None up to 923 K in rev-vdW-DF2, r²SCAN+rVV10, optB88-vdW and RPBE. PtF4 leaves as fast as its vapour pressure in the model allows at 50 to 75 °C in rev-vdW-DF2; 175 °C in r²SCAN+rVV10; 125 °C in optB88-vdW. That rate is an upper bound, and the pressure can be several powers of ten off, so any etching, onset or end of growth there is unsure."}]}, {"quantity": "the lowest temperature at which one dose of the precursor by itself leaves a C atom a nm² in broken ligands, in K", "methods_and_checks": ["Our own mean-field simulations of thermal ALD on one face of the film, every 25 °C from 50 to 650 °C, with rate constants from plane-wave DFT: rev-vdW-DF2's structures and vibrations, and each functional's single points. Doses are 10 Pa of the precursor for 2 s and 100 Pa of each co-reactant for 10 s. optB88-vdW is close kin to rev-vdW-DF2, and RPBE has no dispersion, which can give a molecule a false barrier to landing. The model has only the film's own surface and buries free carbon only where a quantity says so, so it can miss the decomposition that ends a real window. It assumes that by-products never return, so that an uphill cycle can run, that a dose of Si or B limits itself, and that just one layer of a compound film can react in a cycle, and mixes freely. It also assumes that H and a co-reactant's own species don't crowd the precursor's, though in DFT's layers they do. Many windows rest on that, so a note gives rev-vdW-DF2's value with shared crowding where it differs. Each cycle has its own list of steps, whose choice can change a carbon-bearing precursor's growth hundreds of times, and decide whether there is any. A full layer can jam, since a step's products need their whole size in it, which can give a false lack of growth. Growth can be very sensitive to those sizes: making one residue 7% smaller cut one cycle's a hundredfold, and giving fragments that differ only in H their own sizes, in place of one, moved some onsets by over 200 K, in several functionals alike. Growth counts as the film's where it's near its composition, the precursor doesn't go on depositing with its residues, and no one foreign solid stays favoured, with over one atom a nm² of its foreign elements on the face, through all the doses (in unlimited growth, the precursor's) of the last cycle, or of most of the last ones where they swing. One usually is after some dose, so a real film may be impure. Growth doesn't count as self-limited where a longer dose of the precursor, or of a co-reactant with Al or Zn, was found to raise the deposit steeply, to several layers. All four functionals put every checked deposition from a halide, a carbonyl or RuO4 too far uphill, by about half of its enthalpy's mean size, so a lack of growth, or etching, may be false even where they agree. This model missed our pass mark against published processes (70% of each outcome right, and temperatures within 50 K, better than guessing their median and 75% in order). So did an earlier version, whose cases guided its changes. It ran at its own doses, on flat faces, and is fitted to no case, but wasn't built blind to any. Growth counted, self-limited or not, at any temperature that the paper tried, unless one foreign solid stayed favoured. The figures are rev-vdW-DF2's. Its new cases are too few for a pass. Of 6 processes that grew the metal, it grew it in 3, but all of those are just old cases with one more dose. In 6 that grew an oxide or a nitride, it grew no metal, but nothing else either. For 7 precursors, its temperatures of decomposition were a mean 219 K from the published ones (42% of the absolute temperature; +162 K with its sign), or 120 K (23%; +40 K) if their carbon can become graphite, against 85 K for guessing their median. Many of the published ones are only upper bounds, and one is disputed. On the old cases, which are no test of the changes, it grew the metal in 19 of the 24 that did (RPBE in 4, and rev-vdW-DF2 in 2 if every adsorbate crowds every other), and wrongly in 3 of the 11 that didn't. It was off by 78 K (16%; +58 K) in 18 lowest reported temperatures of growth, against 47 K for guessing, and by 267 K (50%; +255 K) in 8 of decomposition, or 126 K (24%; +37 K) with graphite, against 86 K. Temperatures outside 50 to 650 °C count as those ends, and without graphite 9 of the 15 precursors didn't decompose below 650 °C. Most of the processes that grew the metal burn the ligands of Ru, Rh or Ir, and none confirms the model's growth from a chloride, or of a silicide or an aluminide. The model also missed our pass mark on published processes for Co, Cu, Ni, Pt, W and four nitrides, with no silicide or aluminide among them. They were listed beforehand, but the model was then changed after runs on closely related cycles, and a few weren't calculated. In rev-vdW-DF2 it grew the metal in 13 of 15 that did (7 if every adsorbate crowds every other, and 4 in RPBE), though two of those were only a Cu precursor's own decomposition. The count stayed at 13 until more of nitrogen's steps were added, which made it 14, but that came after these results had been seen, so the gain is no test. It grew the metal in just 2 of 12 more that had been set aside as poorer tests. It grew a conducting nitride in 2 of 10 that did, and only from 450 °C. Of 28 that gave an oxide, another nitride or nothing, it wrongly grew the conductor in 11 (4 with that crowding), and nothing in 14. With O₂ or O₃ as the only co-reactant, all 12 processes of Co, Cu, Ni and W really gave oxides, but it gave the metal in 7. It was off by a mean 122 K (23% of the absolute temperature; +89 K with its sign) in 11 lowest reported temperatures of growth, most of all on the nitrides, against 79 K for guessing their median. In 11 temperatures of decomposition, many only bounds and none on Cu or Ni, it was off by 264 K (51%; +264 K), or 135 K (26%; +84 K) with graphite, against 66 K. Those figures count as 650 °C the 2 that didn't grow below that, and the 7 that didn't decompose (1 with graphite)."], "members": [{"member": "Pt(CH2CHCH2)2", "note": "Perhaps lower in rev-vdW-DF2, r²SCAN+rVV10 and optB88-vdW. As the precursor lands, a ligand already lets go of much of its hold on the metal, so its binding includes that, and its first barriers aren't those of the whole molecule. Whether a search finds such a form is partly chance, and can make similar precursors' binding differ by over 2 eV. The precursor's carbon has no sink in the model's main runs, so any that stays shuts the face, and limits the growth by assumption. A lack of deposition by the precursor alone, or a window's upper end, is therefore no sign that it's stable. In the other limit, if its carbon can also become graphite with no barrier, which may be too easy, the precursor alone first goes on depositing at 50 °C in rev-vdW-DF2. Only bare C atoms and chains become graphite, so any other fragments can jam the face, and delay that by over 100 K.", "rev-vdW-DF2": 323.0, "r²SCAN+rVV10": 323.0, "optB88-vdW": 323.0, "RPBE": 348.0}, {"member": "Pt(CH3)2(CO)2", "note": "Perhaps lower in rev-vdW-DF2, r²SCAN+rVV10, optB88-vdW and RPBE. The precursor's carbon has no sink in the model's main runs, so any that stays shuts the face, and limits the growth by assumption. A lack of deposition by the precursor alone, or a window's upper end, is therefore no sign that it's stable. In the other limit, if its carbon can also become graphite with no barrier, which may be too easy, the precursor alone first goes on depositing at 125 °C in rev-vdW-DF2. Only bare C atoms and chains become graphite, so any other fragments can jam the face, and delay that by over 100 K.", "rev-vdW-DF2": 323.0, "r²SCAN+rVV10": 323.0, "optB88-vdW": 323.0, "RPBE": 323.0}, {"member": "Pt(CH3)2(cod)", "note": "None up to 923 K in RPBE. Perhaps lower in rev-vdW-DF2, r²SCAN+rVV10 and optB88-vdW. As the precursor lands, a ligand already lets go of much of its hold on the metal, so its binding includes that, and its first barriers aren't those of the whole molecule. Whether a search finds such a form is partly chance, and can make similar precursors' binding differ by over 2 eV. The precursor's carbon has no sink in the model's main runs, so any that stays shuts the face, and limits the growth by assumption. A lack of deposition by the precursor alone, or a window's upper end, is therefore no sign that it's stable. In the other limit, if its carbon can also become graphite with no barrier, which may be too easy, the precursor alone first goes on depositing at 450 °C in rev-vdW-DF2. Only bare C atoms and chains become graphite, so any other fragments can jam the face, and delay that by over 100 K.", "rev-vdW-DF2": 323.0, "r²SCAN+rVV10": 323.0, "optB88-vdW": 323.0}, {"member": "Pt(CH3)3Cp", "note": "None up to 923 K in RPBE. Perhaps lower in rev-vdW-DF2, r²SCAN+rVV10 and optB88-vdW. As the precursor lands, a ligand already lets go of much of its hold on the metal, so its binding includes that, and its first barriers aren't those of the whole molecule. Whether a search finds such a form is partly chance, and can make similar precursors' binding differ by over 2 eV. The precursor's carbon has no sink in the model's main runs, so any that stays shuts the face, and limits the growth by assumption. A lack of deposition by the precursor alone, or a window's upper end, is therefore no sign that it's stable. In the other limit, if its carbon can also become graphite with no barrier, which may be too easy, the precursor alone first goes on depositing at 425 °C in rev-vdW-DF2. Only bare C atoms and chains become graphite, so any other fragments can jam the face, and delay that by over 100 K.", "rev-vdW-DF2": 323.0, "r²SCAN+rVV10": 323.0, "optB88-vdW": 323.0}, {"member": "Pt(MeCp)(CH3)3", "note": "None up to 923 K in RPBE. Perhaps lower in rev-vdW-DF2, r²SCAN+rVV10 and optB88-vdW. The precursor's carbon has no sink in the model's main runs, so any that stays shuts the face, and limits the growth by assumption. A lack of deposition by the precursor alone, or a window's upper end, is therefore no sign that it's stable. In the other limit, if its carbon can also become graphite with no barrier, which may be too easy, the precursor alone first goes on depositing at 425 °C in rev-vdW-DF2. Only bare C atoms and chains become graphite, so any other fragments can jam the face, and delay that by over 100 K.", "rev-vdW-DF2": 323.0, "r²SCAN+rVV10": 323.0, "optB88-vdW": 323.0}, {"member": "Pt(acac)2", "note": "None up to 923 K in RPBE. Perhaps lower in rev-vdW-DF2, r²SCAN+rVV10 and optB88-vdW. The precursor's carbon has no sink in the model's main runs, so any that stays shuts the face, and limits the growth by assumption. A lack of deposition by the precursor alone, or a window's upper end, is therefore no sign that it's stable. In the other limit, if its carbon can also become graphite with no barrier, which may be too easy, the precursor alone first goes on depositing at 175 °C in rev-vdW-DF2. Only bare C atoms and chains become graphite, so any other fragments can jam the face, and delay that by over 100 K.", "rev-vdW-DF2": 323.0, "r²SCAN+rVV10": 323.0, "optB88-vdW": 323.0}], "agreement": {"all methods but RPBE": {"on_each_member's_sign": {"agree": 6, "disagree": 0}, "on_each_pair's_order": {"agree": 0, "disagree": 0, "too_close_to_tell": 15}}, "all methods": {"on_each_member's_sign": {"agree": 6, "disagree": 0}, "on_each_pair's_order": {"agree": 0, "disagree": 0, "too_close_to_tell": 15}}, "r²SCAN+rVV10 against rev-vdW-DF2": {"on_each_member's_sign": {"agree": 6, "disagree": 0}, "on_each_pair's_order": {"agree": 0, "disagree": 0, "too_close_to_tell": 15}, "mean_difference": 0.0, "mean_absolute_difference_as_percent_of_the_mean_size": 0.0, "mean_absolute_difference_in_changes_between_members_as_percent_of_their_mean_size": null}, "optB88-vdW against rev-vdW-DF2": {"on_each_member's_sign": {"agree": 6, "disagree": 0}, "on_each_pair's_order": {"agree": 0, "disagree": 0, "too_close_to_tell": 15}, "mean_difference": 0.0, "mean_absolute_difference_as_percent_of_the_mean_size": 0.0, "mean_absolute_difference_in_changes_between_members_as_percent_of_their_mean_size": null}, "RPBE against rev-vdW-DF2": {"on_each_member's_sign": {"agree": 2, "disagree": 0}, "on_each_pair's_order": {"agree": 0, "disagree": 0, "too_close_to_tell": 1}, "mean_difference": 12.5, "mean_absolute_difference_as_percent_of_the_mean_size": 3.9, "mean_absolute_difference_in_changes_between_members_as_percent_of_their_mean_size": null}}}, {"quantity": "the lowest temperature at which the precursor by itself goes on depositing if its carbon can also become graphite with no barrier, in K", "methods_and_checks": ["Our own mean-field simulations of thermal ALD on one face of the film, every 25 °C from 50 to 650 °C, with rate constants from plane-wave DFT: rev-vdW-DF2's structures and vibrations, and each functional's single points. Doses are 10 Pa of the precursor for 2 s and 100 Pa of each co-reactant for 10 s. optB88-vdW is close kin to rev-vdW-DF2, and RPBE has no dispersion, which can give a molecule a false barrier to landing. The model has only the film's own surface and buries free carbon only where a quantity says so, so it can miss the decomposition that ends a real window. It assumes that by-products never return, so that an uphill cycle can run, that a dose of Si or B limits itself, and that just one layer of a compound film can react in a cycle, and mixes freely. It also assumes that H and a co-reactant's own species don't crowd the precursor's, though in DFT's layers they do. Many windows rest on that, so a note gives rev-vdW-DF2's value with shared crowding where it differs. Each cycle has its own list of steps, whose choice can change a carbon-bearing precursor's growth hundreds of times, and decide whether there is any. A full layer can jam, since a step's products need their whole size in it, which can give a false lack of growth. Growth can be very sensitive to those sizes: making one residue 7% smaller cut one cycle's a hundredfold, and giving fragments that differ only in H their own sizes, in place of one, moved some onsets by over 200 K, in several functionals alike. Growth counts as the film's where it's near its composition, the precursor doesn't go on depositing with its residues, and no one foreign solid stays favoured, with over one atom a nm² of its foreign elements on the face, through all the doses (in unlimited growth, the precursor's) of the last cycle, or of most of the last ones where they swing. One usually is after some dose, so a real film may be impure. Growth doesn't count as self-limited where a longer dose of the precursor, or of a co-reactant with Al or Zn, was found to raise the deposit steeply, to several layers. All four functionals put every checked deposition from a halide, a carbonyl or RuO4 too far uphill, by about half of its enthalpy's mean size, so a lack of growth, or etching, may be false even where they agree. This model missed our pass mark against published processes (70% of each outcome right, and temperatures within 50 K, better than guessing their median and 75% in order). So did an earlier version, whose cases guided its changes. It ran at its own doses, on flat faces, and is fitted to no case, but wasn't built blind to any. Growth counted, self-limited or not, at any temperature that the paper tried, unless one foreign solid stayed favoured. The figures are rev-vdW-DF2's. Its new cases are too few for a pass. Of 6 processes that grew the metal, it grew it in 3, but all of those are just old cases with one more dose. In 6 that grew an oxide or a nitride, it grew no metal, but nothing else either. For 7 precursors, its temperatures of decomposition were a mean 219 K from the published ones (42% of the absolute temperature; +162 K with its sign), or 120 K (23%; +40 K) if their carbon can become graphite, against 85 K for guessing their median. Many of the published ones are only upper bounds, and one is disputed. On the old cases, which are no test of the changes, it grew the metal in 19 of the 24 that did (RPBE in 4, and rev-vdW-DF2 in 2 if every adsorbate crowds every other), and wrongly in 3 of the 11 that didn't. It was off by 78 K (16%; +58 K) in 18 lowest reported temperatures of growth, against 47 K for guessing, and by 267 K (50%; +255 K) in 8 of decomposition, or 126 K (24%; +37 K) with graphite, against 86 K. Temperatures outside 50 to 650 °C count as those ends, and without graphite 9 of the 15 precursors didn't decompose below 650 °C. Most of the processes that grew the metal burn the ligands of Ru, Rh or Ir, and none confirms the model's growth from a chloride, or of a silicide or an aluminide. The model also missed our pass mark on published processes for Co, Cu, Ni, Pt, W and four nitrides, with no silicide or aluminide among them. They were listed beforehand, but the model was then changed after runs on closely related cycles, and a few weren't calculated. In rev-vdW-DF2 it grew the metal in 13 of 15 that did (7 if every adsorbate crowds every other, and 4 in RPBE), though two of those were only a Cu precursor's own decomposition. The count stayed at 13 until more of nitrogen's steps were added, which made it 14, but that came after these results had been seen, so the gain is no test. It grew the metal in just 2 of 12 more that had been set aside as poorer tests. It grew a conducting nitride in 2 of 10 that did, and only from 450 °C. Of 28 that gave an oxide, another nitride or nothing, it wrongly grew the conductor in 11 (4 with that crowding), and nothing in 14. With O₂ or O₃ as the only co-reactant, all 12 processes of Co, Cu, Ni and W really gave oxides, but it gave the metal in 7. It was off by a mean 122 K (23% of the absolute temperature; +89 K with its sign) in 11 lowest reported temperatures of growth, most of all on the nitrides, against 79 K for guessing their median. In 11 temperatures of decomposition, many only bounds and none on Cu or Ni, it was off by 264 K (51%; +264 K), or 135 K (26%; +84 K) with graphite, against 66 K. Those figures count as 650 °C the 2 that didn't grow below that, and the 7 that didn't decompose (1 with graphite)."], "members": [{"member": "Pt(CH2CHCH2)2", "note": "Perhaps lower in rev-vdW-DF2, r²SCAN+rVV10 and optB88-vdW. As the precursor lands, a ligand already lets go of much of its hold on the metal, so its binding includes that, and its first barriers aren't those of the whole molecule. Whether a search finds such a form is partly chance, and can make similar precursors' binding differ by over 2 eV. The precursor's carbon has no sink in the model's main runs, so any that stays shuts the face, and limits the growth by assumption. A lack of deposition by the precursor alone, or a window's upper end, is therefore no sign that it's stable. In the other limit, if its carbon can also become graphite with no barrier, which may be too easy, the precursor alone first goes on depositing at 50 °C in rev-vdW-DF2. Only bare C atoms and chains become graphite, so any other fragments can jam the face, and delay that by over 100 K.", "rev-vdW-DF2": 323.0, "r²SCAN+rVV10": 323.0, "optB88-vdW": 323.0, "RPBE": 473.0}, {"member": "Pt(CH3)2(CO)2", "note": "With shared crowding, 473 K. The precursor's carbon has no sink in the model's main runs, so any that stays shuts the face, and limits the growth by assumption. A lack of deposition by the precursor alone, or a window's upper end, is therefore no sign that it's stable. In the other limit, if its carbon can also become graphite with no barrier, which may be too easy, the precursor alone first goes on depositing at 125 °C in rev-vdW-DF2. Only bare C atoms and chains become graphite, so any other fragments can jam the face, and delay that by over 100 K.", "rev-vdW-DF2": 398.0, "r²SCAN+rVV10": 398.0, "optB88-vdW": 398.0, "RPBE": 398.0}, {"member": "Pt(CH3)2(cod)", "note": "No temperature can be given in RPBE. As the precursor lands, a ligand already lets go of much of its hold on the metal, so its binding includes that, and its first barriers aren't those of the whole molecule. Whether a search finds such a form is partly chance, and can make similar precursors' binding differ by over 2 eV. The precursor's carbon has no sink in the model's main runs, so any that stays shuts the face, and limits the growth by assumption. A lack of deposition by the precursor alone, or a window's upper end, is therefore no sign that it's stable. In the other limit, if its carbon can also become graphite with no barrier, which may be too easy, the precursor alone first goes on depositing at 450 °C in rev-vdW-DF2. Only bare C atoms and chains become graphite, so any other fragments can jam the face, and delay that by over 100 K.", "rev-vdW-DF2": 723.0, "r²SCAN+rVV10": 773.0}, {"member": "Pt(CH3)3Cp", "note": "No temperature can be given in RPBE. With shared crowding, 723 K. As the precursor lands, a ligand already lets go of much of its hold on the metal, so its binding includes that, and its first barriers aren't those of the whole molecule. Whether a search finds such a form is partly chance, and can make similar precursors' binding differ by over 2 eV. The precursor's carbon has no sink in the model's main runs, so any that stays shuts the face, and limits the growth by assumption. A lack of deposition by the precursor alone, or a window's upper end, is therefore no sign that it's stable. In the other limit, if its carbon can also become graphite with no barrier, which may be too easy, the precursor alone first goes on depositing at 425 °C in rev-vdW-DF2. Only bare C atoms and chains become graphite, so any other fragments can jam the face, and delay that by over 100 K.", "rev-vdW-DF2": 698.0, "r²SCAN+rVV10": 773.0, "optB88-vdW": 698.0}, {"member": "Pt(MeCp)(CH3)3", "note": "No temperature can be given in RPBE. The precursor's carbon has no sink in the model's main runs, so any that stays shuts the face, and limits the growth by assumption. A lack of deposition by the precursor alone, or a window's upper end, is therefore no sign that it's stable. In the other limit, if its carbon can also become graphite with no barrier, which may be too easy, the precursor alone first goes on depositing at 425 °C in rev-vdW-DF2. Only bare C atoms and chains become graphite, so any other fragments can jam the face, and delay that by over 100 K.", "rev-vdW-DF2": 698.0, "r²SCAN+rVV10": 748.0, "optB88-vdW": 498.0}, {"member": "Pt(acac)2", "note": "No temperature can be given in RPBE. With shared crowding, 473 K. The precursor's carbon has no sink in the model's main runs, so any that stays shuts the face, and limits the growth by assumption. A lack of deposition by the precursor alone, or a window's upper end, is therefore no sign that it's stable. In the other limit, if its carbon can also become graphite with no barrier, which may be too easy, the precursor alone first goes on depositing at 175 °C in rev-vdW-DF2. Only bare C atoms and chains become graphite, so any other fragments can jam the face, and delay that by over 100 K.", "rev-vdW-DF2": 448.0, "r²SCAN+rVV10": 423.0, "optB88-vdW": 473.0}]}, {"quantity": "the width of the film's window of self-limited growth up to 400 °C, in K (25 for each temperature in it)", "methods_and_checks": ["Our own mean-field simulations of thermal ALD on one face of the film, every 25 °C from 50 to 650 °C, with rate constants from plane-wave DFT: rev-vdW-DF2's structures and vibrations, and each functional's single points. Doses are 10 Pa of the precursor for 2 s and 100 Pa of each co-reactant for 10 s. optB88-vdW is close kin to rev-vdW-DF2, and RPBE has no dispersion, which can give a molecule a false barrier to landing. The model has only the film's own surface and buries free carbon only where a quantity says so, so it can miss the decomposition that ends a real window. It assumes that by-products never return, so that an uphill cycle can run, that a dose of Si or B limits itself, and that just one layer of a compound film can react in a cycle, and mixes freely. It also assumes that H and a co-reactant's own species don't crowd the precursor's, though in DFT's layers they do. Many windows rest on that, so a note gives rev-vdW-DF2's value with shared crowding where it differs. Each cycle has its own list of steps, whose choice can change a carbon-bearing precursor's growth hundreds of times, and decide whether there is any. A full layer can jam, since a step's products need their whole size in it, which can give a false lack of growth. Growth can be very sensitive to those sizes: making one residue 7% smaller cut one cycle's a hundredfold, and giving fragments that differ only in H their own sizes, in place of one, moved some onsets by over 200 K, in several functionals alike. Growth counts as the film's where it's near its composition, the precursor doesn't go on depositing with its residues, and no one foreign solid stays favoured, with over one atom a nm² of its foreign elements on the face, through all the doses (in unlimited growth, the precursor's) of the last cycle, or of most of the last ones where they swing. One usually is after some dose, so a real film may be impure. Growth doesn't count as self-limited where a longer dose of the precursor, or of a co-reactant with Al or Zn, was found to raise the deposit steeply, to several layers. All four functionals put every checked deposition from a halide, a carbonyl or RuO4 too far uphill, by about half of its enthalpy's mean size, so a lack of growth, or etching, may be false even where they agree. This model missed our pass mark against published processes (70% of each outcome right, and temperatures within 50 K, better than guessing their median and 75% in order). So did an earlier version, whose cases guided its changes. It ran at its own doses, on flat faces, and is fitted to no case, but wasn't built blind to any. Growth counted, self-limited or not, at any temperature that the paper tried, unless one foreign solid stayed favoured. The figures are rev-vdW-DF2's. Its new cases are too few for a pass. Of 6 processes that grew the metal, it grew it in 3, but all of those are just old cases with one more dose. In 6 that grew an oxide or a nitride, it grew no metal, but nothing else either. For 7 precursors, its temperatures of decomposition were a mean 219 K from the published ones (42% of the absolute temperature; +162 K with its sign), or 120 K (23%; +40 K) if their carbon can become graphite, against 85 K for guessing their median. Many of the published ones are only upper bounds, and one is disputed. On the old cases, which are no test of the changes, it grew the metal in 19 of the 24 that did (RPBE in 4, and rev-vdW-DF2 in 2 if every adsorbate crowds every other), and wrongly in 3 of the 11 that didn't. It was off by 78 K (16%; +58 K) in 18 lowest reported temperatures of growth, against 47 K for guessing, and by 267 K (50%; +255 K) in 8 of decomposition, or 126 K (24%; +37 K) with graphite, against 86 K. Temperatures outside 50 to 650 °C count as those ends, and without graphite 9 of the 15 precursors didn't decompose below 650 °C. Most of the processes that grew the metal burn the ligands of Ru, Rh or Ir, and none confirms the model's growth from a chloride, or of a silicide or an aluminide. The model also missed our pass mark on published processes for Co, Cu, Ni, Pt, W and four nitrides, with no silicide or aluminide among them. They were listed beforehand, but the model was then changed after runs on closely related cycles, and a few weren't calculated. In rev-vdW-DF2 it grew the metal in 13 of 15 that did (7 if every adsorbate crowds every other, and 4 in RPBE), though two of those were only a Cu precursor's own decomposition. The count stayed at 13 until more of nitrogen's steps were added, which made it 14, but that came after these results had been seen, so the gain is no test. It grew the metal in just 2 of 12 more that had been set aside as poorer tests. It grew a conducting nitride in 2 of 10 that did, and only from 450 °C. Of 28 that gave an oxide, another nitride or nothing, it wrongly grew the conductor in 11 (4 with that crowding), and nothing in 14. With O₂ or O₃ as the only co-reactant, all 12 processes of Co, Cu, Ni and W really gave oxides, but it gave the metal in 7. It was off by a mean 122 K (23% of the absolute temperature; +89 K with its sign) in 11 lowest reported temperatures of growth, most of all on the nitrides, against 79 K for guessing their median. In 11 temperatures of decomposition, many only bounds and none on Cu or Ni, it was off by 264 K (51%; +264 K), or 135 K (26%; +84 K) with graphite, against 66 K. Those figures count as 650 °C the 2 that didn't grow below that, and the 7 that didn't decompose (1 with graphite)."], "members": [{"member": "Pt(CH2CHCH2)2", "note": "With shared crowding, 50 K. The precursor's own deposition leaves 50 K of rev-vdW-DF2's window if its carbon can also become graphite with no barrier. At 300 °C rev-vdW-DF2 favours solid C after Pt(CH2CHCH2)2, by 1.39 eV an atom; and C after CH3CH2I, by 0.98 eV an atom. The model keeps such atoms on top, for another dose to remove, so a real film may be less pure, or that solid. As the precursor lands, a ligand already lets go of much of its hold on the metal, so its binding includes that, and its first barriers aren't those of the whole molecule. Whether a search finds such a form is partly chance, and can make similar precursors' binding differ by over 2 eV. The precursor's carbon has no sink in the model's main runs, so any that stays shuts the face, and limits the growth by assumption. A lack of deposition by the precursor alone, or a window's upper end, is therefore no sign that it's stable. In the other limit, if its carbon can also become graphite with no barrier, which may be too easy, the precursor alone first goes on depositing at 50 °C in rev-vdW-DF2. Only bare C atoms and chains become graphite, so any other fragments can jam the face, and delay that by over 100 K. Growth counts as self-limited at 250 to 325 °C in rev-vdW-DF2; 300 to 400 °C in r²SCAN+rVV10; 275 °C in optB88-vdW; 650 °C in RPBE, though it's unlimited at a lower temperature. Only thresholds tell the two apart, so it may still rise in step with the dose.", "rev-vdW-DF2": 75.0, "r²SCAN+rVV10": 150.0, "RPBE": 75.0}, {"member": "Pt(CH3)2(CO)2", "note": "The precursor's carbon has no sink in the model's main runs, so any that stays shuts the face, and limits the growth by assumption. A lack of deposition by the precursor alone, or a window's upper end, is therefore no sign that it's stable. In the other limit, if its carbon can also become graphite with no barrier, which may be too easy, the precursor alone first goes on depositing at 125 °C in rev-vdW-DF2. Only bare C atoms and chains become graphite, so any other fragments can jam the face, and delay that by over 100 K. Growth counts as self-limited at 125 °C in optB88-vdW, but may not be saturated, since at up to 100 K less the deposit rises steeply with a longer dose.", "rev-vdW-DF2": 0.0, "optB88-vdW": 0.0, "RPBE": 0.0}, {"member": "Pt(CH3)2(cod)", "note": "As the precursor lands, a ligand already lets go of much of its hold on the metal, so its binding includes that, and its first barriers aren't those of the whole molecule. Whether a search finds such a form is partly chance, and can make similar precursors' binding differ by over 2 eV. The precursor's carbon has no sink in the model's main runs, so any that stays shuts the face, and limits the growth by assumption. A lack of deposition by the precursor alone, or a window's upper end, is therefore no sign that it's stable. In the other limit, if its carbon can also become graphite with no barrier, which may be too easy, the precursor alone first goes on depositing at 450 °C in rev-vdW-DF2. Only bare C atoms and chains become graphite, so any other fragments can jam the face, and delay that by over 100 K.", "rev-vdW-DF2": 0.0, "r²SCAN+rVV10": 150.0, "optB88-vdW": 0.0, "RPBE": 0.0}, {"member": "Pt(CH3)3Cp", "note": "With shared crowding, 25 K. At 125 °C rev-vdW-DF2 favours solid C after Pt(CH3)3Cp, by 1.02 eV an atom; and C after CH3CH2I, by 1.03 eV an atom. The model keeps such atoms on top, for another dose to remove, so a real film may be less pure, or that solid. As the precursor lands, a ligand already lets go of much of its hold on the metal, so its binding includes that, and its first barriers aren't those of the whole molecule. Whether a search finds such a form is partly chance, and can make similar precursors' binding differ by over 2 eV. The precursor's carbon has no sink in the model's main runs, so any that stays shuts the face, and limits the growth by assumption. A lack of deposition by the precursor alone, or a window's upper end, is therefore no sign that it's stable. In the other limit, if its carbon can also become graphite with no barrier, which may be too easy, the precursor alone first goes on depositing at 425 °C in rev-vdW-DF2. Only bare C atoms and chains become graphite, so any other fragments can jam the face, and delay that by over 100 K. ", "rev-vdW-DF2": 150.0, "r²SCAN+rVV10": 200.0, "optB88-vdW": 50.0, "RPBE": 0.0}, {"member": "Pt(MeCp)(CH3)3", "note": "The precursor's carbon has no sink in the model's main runs, so any that stays shuts the face, and limits the growth by assumption. A lack of deposition by the precursor alone, or a window's upper end, is therefore no sign that it's stable. In the other limit, if its carbon can also become graphite with no barrier, which may be too easy, the precursor alone first goes on depositing at 425 °C in rev-vdW-DF2. Only bare C atoms and chains become graphite, so any other fragments can jam the face, and delay that by over 100 K. ", "rev-vdW-DF2": 0.0, "optB88-vdW": 50.0, "RPBE": 0.0}, {"member": "Pt(PF3)4", "rev-vdW-DF2": 0.0, "r²SCAN+rVV10": 0.0, "optB88-vdW": 0.0, "RPBE": 0.0}, {"member": "Pt(acac)2", "note": "With shared crowding, 275 K. The precursor's own deposition leaves 50 K of rev-vdW-DF2's window if its carbon can also become graphite with no barrier. At 300 °C rev-vdW-DF2 favours solid C after Pt(acac)2, by 1.09 eV an atom; and C after CH3CH2I, by 0.98 eV an atom. The model keeps such atoms on top, for another dose to remove, so a real film may be less pure, or that solid. The precursor's carbon has no sink in the model's main runs, so any that stays shuts the face, and limits the growth by assumption. A lack of deposition by the precursor alone, or a window's upper end, is therefore no sign that it's stable. In the other limit, if its carbon can also become graphite with no barrier, which may be too easy, the precursor alone first goes on depositing at 175 °C in rev-vdW-DF2. Only bare C atoms and chains become graphite, so any other fragments can jam the face, and delay that by over 100 K.", "rev-vdW-DF2": 250.0, "r²SCAN+rVV10": 275.0, "optB88-vdW": 150.0, "RPBE": 0.0}, {"member": "PtF6", "note": "With shared crowding, 100 K. At 75 °C rev-vdW-DF2 favours solid C after PtF6, by 1.50 eV an atom; and C after CH3CH2I, by 0.43 eV an atom. The model keeps such atoms on top, for another dose to remove, so a real film may be less pure, or that solid. PtF4 or PtF5 leaves as fast as its vapour pressure in the model allows at 50 to 75 °C in rev-vdW-DF2; 175 to 225 °C in r²SCAN+rVV10; 100 to 150 °C in optB88-vdW. That rate is an upper bound, and the pressure can be several powers of ten off, so any etching, onset or end of growth there is unsure. At 275 °C in rev-vdW-DF2 the cycles don't settle, but swing, and their mean is given. Such swings need the model's uniform layer, and may not be real.", "rev-vdW-DF2": 75.0, "r²SCAN+rVV10": 200.0, "optB88-vdW": 125.0, "RPBE": 0.0}]}]}